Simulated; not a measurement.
{"material": "Pnma SrH₂(011) on P6₃/m Ba₄Ta₂O₉(10-10)", "family": "junctions of semiconductors and insulators", "design": {"substrate": "Ba4Ta2O9", "film": "SrH2", "fit": 1}, "method": "One abrupt interface between two stoichiometric slabs in vacuum, at 0 K, with the film strained to the substrate. Indices are on the axes of each space group's standard setting. Each crystal was relaxed beforehand in r²SCAN+rVV10 in VASP. The learned potential PET-MAD ranked its faces and endings, and with D3 chose the arrangement, and but for magnetic metals and some other magnets set the film's thinning and inner displacements and each slab's far face, which DFT holds as they are. r²SCAN+rVV10 in our DFT code (PAW, 480 eV, dipole correction) relaxed up to 6 Å on each side of the interface, and the same atoms of each slab alone, for up to three pairs of endings. The values are those of the pair with the highest work of separation less the cost of its two cuts, which is the potential's less what the bare slabs gain in DFT. Band edges are those of the unstrained bulk crystals in HSE06, plus any spin–orbit shift from r²SCAN in VASP, lined up by the atoms' potentials in each slab's middle, and followed to the interface along any field there.", "check_against_measurements": {"summary": "The valence offsets were compared with published measurements on 103 pairs, whatever face was measured, and the conduction offsets on 40, many of them derived from measured gaps. They were 0.91 and 0.93 eV off (root mean square). Half of the valence offsets were within 0.38 eV, but 19 missed by over 1 eV, and the worst by 3.9 eV. Sorted afterwards, those with a face that is said to be made neutral by a partly filled plane, or with a warning of a field, did no better than predicting no change, and those with a gap of over 6 eV were about 1.2 eV off. The work and the dipole are unchecked. About a fifth of the library was added after this comparison: most of its magnets, ordered alloys and semimetals, every crystal of over 24 atoms, and those with Pr, Nd or a noble gas.", "properties": {"valence offset": {"bar": "missed, with a mean error in a change of 0.92 eV, against a bar of 0.35 and 1.76 for predicting no change", "least_change_taken_as_resolved": "0.95 eV"}, "conduction offset": {"bar": "missed, with a mean error in a change of 0.70 eV, against a bar of 0.35 and 1.42 for predicting no change", "least_change_taken_as_resolved": "0.95 eV"}}}, "warnings": ["Only those faces of Ba₄Ta₂O₉ that have small cells were tried, so it may have one of lower energy.", "Nothing tests how far the two crystals would react in time, or whether this interface could be grown. Other faces, endings or oxygen contents can give very different values."], "caution": "Some of these results are doubtful; see the notes after them.", "substrate": {"formula": "Ba4Ta2O9", "space_group": "P6_3/m", "lattice_lengths_A": [6.069, 6.069, 16.417], "face": "(10-10)", "cells_in_the_ending": 1, "outer_planes_before_relaxing": "Ba₂O₂, O at 0.7 Å, O at 1.2 Å, Ta₂ at 1.8 Å (the cut goes through a plane of O₃, and leaves it partly filled, with O)", "on_the_relaxed_bare_face": "each element's outermost atom lies at a depth of 0.0 Å for O, 0.0 Å for Ba and 1.6 Å for Ta", "hse06_gap_eV": 5.6, "r2scan_rvv10_gap_without_spin_orbit_coupling_eV": 4.56, "spin_orbit_coupling_included": true, "bare_ionisation_energy_eV": 4.69, "bare_electron_affinity_eV": -0.91}, "film": {"formula": "SrH2", "space_group": "Pnma", "lattice_lengths_A": [6.319, 3.831, 7.287], "face": "(011)", "cells_in_the_ending": 1, "outer_planes_before_relaxing": "H₂, Sr₂H₂ at 0.9 Å, Sr₂H₂ at 2.0 Å, H₂ at 2.9 Å", "on_the_relaxed_bare_face": "each element's outermost atom lies at a depth of 0.0 Å for H and 0.7 Å for Sr", "note": "The lattice lengths are the unstrained crystal's, and the bare levels the strained film's.", "hse06_gap_eV": 4.21, "r2scan_rvv10_gap_without_spin_orbit_coupling_eV": 3.66, "spin_orbit_coupling_included": true, "bare_ionisation_energy_eV": 5.63, "bare_electron_affinity_eV": 1.42}, "fit": "2 cells of SrH₂(011) on 1 of Ba₄Ta₂O₉(10-10), with [100] along [1-210], in 99.6 Å² and 264 atoms; the film is strained by −0.3% and −4.0% in the plane and +1.0% along its normal", "values": {"valence_offset_eV": 0.88, "conduction_offset_eV": -0.51, "work_of_separation_J_per_m2": 0.77, "shortest_distance_across_A": 2.52, "interface_dipole_eV": 1.82, "alignment": "straddling (type I), with the lower conduction edge in SrH₂ and the higher valence edge in SrH₂"}, "standard_errors": {}, "definitions": {"valence_offset_eV": "The film's valence edge less the substrate's.", "conduction_offset_eV": "The film's conduction edge less the substrate's.", "work_of_separation_J_per_m2": "The energy to part the interface into two relaxed slabs, with the film still strained.", "shortest_distance_across_A": "The shortest distance between an atom of the substrate and one of the film.", "interface_dipole_eV": "How far joining raises the film's levels against the substrate's, from where a common vacuum level puts them."}, "search": ["the learned potential PET-MAD, with D3's dispersion, relaxed 32 placings, and has a work of separation of 0.76 J/m² for this one", "Ba₄Ta₂O₉ ends, before relaxing and in one cell of its face, in Ba₂O₂, O at 0.7 Å, O at 1.2 Å, Ta₂ at 1.8 Å (the cut goes through a plane of O₃, and leaves it partly filled, with O)", "SrH₂ ends, before relaxing and in one cell of its face, in H₂, Sr₂H₂ at 0.9 Å, Sr₂H₂ at 2.0 Å, H₂ at 2.9 Å"], "other_endings": [], "bonding": "shortest distance across 2.52 Å (Sr–O, the film's atom first); contacts within 1.17 times their covalent radii and 0.7 Å of both atoms' shortest: Sr–O 6.0 per nm² at 2.52–2.83 Å, H–Ba 6.0 per nm² at 2.54–2.84 Å", "structure": {"cell_A": [[6.069, 0.0, 0.0], [0.0, 16.417, 0.0], [0.0, 0.0, 57.6]], "symbols": "Ba Ba O O O O Ta Ta O O O O O Ba Ba Ba Ba O O O O O Ba Ba Ta Ta O O O O O O O O Ba Ba Ta Ta O O O O O Ba Ba Ba Ba O O O O O Ba Ba Ta Ta O O O O O O O O Ba Ba Ta Ta O O O O O Ba Ba Ba Ba O O O O O Ba Ba Ta Ta O O O O O O O O Ba Ba Ta Ta O O O O O Ba Ba Ba Ba O O O O O Ta Ta O O O O Ba Ba H H H H Sr Sr Sr Sr H H H H H H H H Sr Sr Sr Sr H H H H H H H H Sr Sr Sr Sr H H H H H H H H Sr Sr Sr Sr H H H H H H H H Sr Sr Sr Sr H H H H H H H H Sr Sr Sr Sr H H H H H H H H Sr Sr Sr Sr H H H H H H H H Sr Sr Sr Sr H H H H H H H H Sr Sr Sr Sr H H H H H H H H Sr Sr Sr Sr H H H H H H H H Sr Sr Sr Sr H H H H H H H H Sr Sr Sr Sr H H H H", "substrate_atoms": 120, "positions_from_the_learned_potential_A": [[3.09, 14.19, 7.01], [3.08, 10.43, 7.01], [5.56, 9.93, 7.0], [5.57, 14.69, 7.01], [1.23, 12.31, 7.63], [4.56, 12.31, 8.07], [0.01, 10.81, 8.55], [0.02, 13.81, 8.55], [1.65, 14.68, 9.01], [1.64, 9.92, 9.01], [4.83, 10.02, 9.76], [4.84, 14.6, 9.77], [0.3, 12.31, 10.12], [3.04, 12.32, 10.39], [3.11, 4.1, 10.75], [3.06, 16.41, 10.4], [3.05, 8.21, 10.41], [5.85, 4.1, 10.74], [1.49, 6.36, 11.11], [1.49, 1.84, 11.11], [4.53, 1.69, 11.61], [4.53, 6.51, 11.61], [6.06, 14.26, 12.09], [6.06, 10.38, 12.09], [0.06, 5.6, 12.08], [0.06, 2.6, 12.08], [2.64, 9.97, 12.22], [2.64, 14.66, 12.22], [1.48, 4.1, 12.76], [4.2, 12.31, 12.86], [4.83, 4.1, 13.11], [1.58, 12.31, 13.36], [0.42, 6.43, 13.76], [0.42, 1.77, 13.76], [3.03, 2.17, 13.87], [3.03, 6.04, 13.87], [3.03, 10.83, 13.87], [3.03, 13.8, 13.87], [4.66, 14.64, 14.33], [4.66, 9.98, 14.33], [1.82, 9.98, 15.05], [1.82, 14.64, 15.05], [3.32, 12.31, 15.39], [0.0, 12.31, 15.62], [0.0, 4.1, 15.62], [0.0, 0.0, 15.62], [0.0, 8.21, 15.62], [2.74, 4.1, 15.86], [4.25, 6.43, 16.2], [4.25, 1.77, 16.2], [1.4, 1.77, 16.92], [1.4, 6.43, 16.92], [3.03, 14.25, 17.38], [3.03, 10.38, 17.38], [3.03, 5.59, 17.38], [3.03, 2.62, 17.38], [5.65, 9.98, 17.49], [5.65, 14.64, 17.49], [4.49, 4.1, 17.88], [1.17, 12.31, 18.12], [1.87, 4.1, 18.39], [4.61, 12.31, 18.62], [3.45, 6.43, 19.02], [3.45, 1.77, 19.02], [0.0, 2.17, 19.13], [0.0, 6.04, 19.13], [0.0, 10.83, 19.13], [0.0, 13.8, 19.13], [1.63, 14.64, 19.59], [1.63, 9.98, 19.59], [4.85, 9.98, 20.31], [4.85, 14.64, 20.31], [0.29, 12.31, 20.65], [3.03, 12.31, 20.88], [3.03, 4.1, 20.88], [3.03, 0.0, 20.88], [3.03, 8.21, 20.88], [5.78, 4.1, 21.12], [1.21, 6.43, 21.45], [1.21, 1.77, 21.45], [4.44, 1.77, 22.17], [4.44, 6.43, 22.17], [6.07, 14.25, 22.63], [6.07, 10.38, 22.63], [6.07, 5.59, 22.63], [6.07, 2.62, 22.63], [2.62, 9.98, 22.74], [2.62, 14.64, 22.74], [1.45, 4.1, 23.21], [4.27, 12.3, 23.41], [4.89, 4.11, 23.66], [1.55, 12.32, 23.75], [0.39, 6.46, 24.29], [0.36, 1.74, 24.28], [3.05, 2.14, 24.41], [3.07, 6.08, 24.41], [2.98, 10.81, 24.42], [2.98, 13.81, 24.42], [4.57, 14.75, 24.89], [4.56, 9.86, 24.89], [1.54, 10.08, 25.4], [1.55, 14.55, 25.41], [3.27, 12.31, 25.77], [6.02, 12.32, 25.76], [0.05, 4.11, 26.05], [0.02, 16.38, 26.09], [0.02, 8.25, 26.09], [2.94, 4.12, 26.39], [4.54, 6.31, 26.9], [4.39, 1.71, 27.04], [1.44, 1.92, 27.07], [1.63, 6.54, 27.27], [3.12, 5.61, 27.92], [2.98, 2.61, 27.9], [4.39, 4.02, 28.66], [1.78, 4.19, 28.81], [3.48, 6.47, 29.58], [2.77, 1.72, 29.56], [0.01, 2.12, 29.4], [0.07, 6.13, 29.4], [1.05, 5.17, 50.6], [5.02, 1.07, 50.6], [2.51, 2.83, 50.02], [3.57, 6.93, 50.02], [5.98, 7.12, 49.84], [0.1, 3.02, 49.84], [2.94, 4.92, 48.91], [3.14, 0.81, 48.91], [0.78, 0.95, 48.8], [5.3, 5.06, 48.8], [1.56, 6.7, 47.85], [4.51, 2.6, 47.85], [1.33, 3.46, 47.42], [4.74, 7.57, 47.42], [2.48, 0.99, 46.56], [3.59, 5.09, 46.56], [5.98, 5.34, 46.45], [0.09, 1.23, 46.45], [3.08, 3.02, 45.47], [2.99, 7.12, 45.47], [0.6, 7.39, 45.33], [5.47, 3.28, 45.33], [1.67, 4.9, 44.47], [4.4, 0.79, 44.47], [1.36, 1.69, 44.0], [4.71, 5.79, 44.0], [2.43, 7.4, 43.14], [3.64, 3.3, 43.14], [6.02, 3.56, 43.0], [0.05, 15.87, 43.0], [3.08, 1.24, 42.04], [2.99, 5.35, 42.04], [0.6, 5.61, 41.91], [5.47, 1.5, 41.91], [1.67, 3.12, 41.04], [4.4, 7.22, 41.04], [1.36, 16.33, 40.58], [4.71, 4.01, 40.58], [2.43, 5.63, 39.71], [3.64, 1.52, 39.71], [6.02, 1.78, 39.58], [0.05, 5.89, 39.58], [3.08, 15.88, 38.61], [2.99, 3.57, 38.61], [0.6, 3.83, 38.48], [5.47, 16.14, 38.48], [1.67, 1.34, 37.62], [4.4, 5.44, 37.62], [1.36, 6.34, 37.15], [4.71, 2.23, 37.15], [2.46, 3.85, 36.33], [3.61, 16.17, 36.28], [6.03, 16.39, 36.16], [0.06, 4.1, 36.23], [3.09, 5.84, 35.12], [2.99, 1.84, 35.15], [0.63, 2.01, 35.22], [5.44, 6.14, 35.2], [1.68, 16.08, 34.11], [4.49, 3.72, 34.36], [1.25, 4.44, 34.03], [4.69, 0.43, 33.84], [2.34, 2.2, 32.69], [3.75, 6.0, 32.67], [6.05, 6.21, 32.96], [0.02, 2.31, 33.01], [3.15, 4.1, 31.03], [3.0, 0.21, 31.55], [0.47, 0.36, 31.44], [5.77, 4.23, 31.34], [1.63, 5.96, 31.41], [4.5, 2.05, 31.4], [1.05, 13.38, 50.6], [5.02, 9.28, 50.6], [2.51, 11.04, 50.02], [3.57, 15.14, 50.02], [5.98, 15.33, 49.84], [0.1, 11.23, 49.84], [2.94, 13.12, 48.91], [3.14, 9.02, 48.91], [0.78, 9.16, 48.8], [5.3, 13.26, 48.8], [1.56, 14.91, 47.85], [4.51, 10.81, 47.85], [1.33, 11.67, 47.42], [4.74, 15.77, 47.42], [2.48, 9.2, 46.56], [3.59, 13.3, 46.56], [5.98, 13.55, 46.45], [0.09, 9.44, 46.45], [3.08, 11.23, 45.47], [2.99, 15.33, 45.47], [0.6, 15.59, 45.33], [5.47, 11.49, 45.33], [1.67, 13.11, 44.47], [4.4, 9.0, 44.47], [1.36, 9.9, 44.0], [4.71, 14.0, 44.0], [2.43, 15.61, 43.14], [3.64, 11.51, 43.14], [6.02, 11.77, 43.0], [0.05, 7.67, 43.0], [3.08, 9.45, 42.04], [2.99, 13.55, 42.04], [0.6, 13.82, 41.91], [5.47, 9.71, 41.91], [1.67, 11.33, 41.04], [4.4, 15.43, 41.04], [1.36, 8.12, 40.58], [4.71, 12.22, 40.58], [2.43, 13.84, 39.71], [3.64, 9.73, 39.71], [6.02, 9.99, 39.58], [0.05, 14.1, 39.58], [3.08, 7.67, 38.61], [2.99, 11.78, 38.61], [0.6, 12.04, 38.48], [5.47, 7.93, 38.48], [1.67, 9.55, 37.62], [4.4, 13.65, 37.62], [1.36, 14.55, 37.15], [4.71, 10.44, 37.15], [2.46, 12.05, 36.24], [3.59, 7.95, 36.26], [6.0, 8.2, 36.17], [0.05, 12.29, 36.11], [3.14, 14.14, 35.08], [2.93, 9.97, 35.06], [0.53, 10.22, 34.98], [5.54, 14.32, 35.0], [1.63, 7.73, 34.17], [4.36, 11.82, 34.08], [1.52, 12.78, 33.68], [4.59, 8.49, 33.68], [2.23, 10.19, 32.65], [3.83, 14.44, 32.69], [0.13, 14.57, 32.63], [5.94, 10.32, 32.59], [3.13, 12.33, 31.68], [2.96, 7.99, 31.53], [0.36, 8.15, 31.34], [5.57, 12.48, 31.54], [1.97, 14.37, 30.89], [4.09, 10.11, 30.89]], "relaxed_positions_A": [[3.09, 14.19, 7.01], [3.08, 10.43, 7.01], [5.56, 9.93, 7.0], [5.57, 14.69, 7.01], [1.23, 12.31, 7.63], [4.56, 12.31, 8.07], [0.01, 10.81, 8.55], [0.02, 13.81, 8.55], [1.65, 14.68, 9.01], [1.64, 9.92, 9.01], [4.83, 10.02, 9.76], [4.84, 14.6, 9.77], [0.3, 12.31, 10.12], [3.04, 12.32, 10.39], [3.11, 4.1, 10.75], [3.06, 16.41, 10.4], [3.05, 8.21, 10.41], [5.85, 4.1, 10.74], [1.49, 6.36, 11.11], [1.49, 1.84, 11.11], [4.53, 1.69, 11.61], [4.53, 6.51, 11.61], [6.06, 14.26, 12.09], [6.06, 10.38, 12.09], [0.06, 5.6, 12.08], [0.06, 2.6, 12.08], [2.64, 9.97, 12.22], [2.64, 14.66, 12.22], [1.48, 4.1, 12.76], [4.2, 12.31, 12.86], [4.83, 4.1, 13.11], [1.58, 12.31, 13.36], [0.42, 6.43, 13.76], [0.42, 1.77, 13.76], [3.03, 2.17, 13.87], [3.03, 6.04, 13.87], [3.03, 10.83, 13.87], [3.03, 13.8, 13.87], [4.66, 14.64, 14.33], [4.66, 9.98, 14.33], [1.82, 9.98, 15.05], [1.82, 14.64, 15.05], [3.32, 12.31, 15.39], [0.0, 12.31, 15.62], [0.0, 4.1, 15.62], [0.0, 0.0, 15.62], [0.0, 8.21, 15.62], [2.74, 4.1, 15.86], [4.25, 6.43, 16.2], [4.25, 1.77, 16.2], [1.4, 1.77, 16.92], [1.4, 6.43, 16.92], [3.03, 14.25, 17.38], [3.03, 10.38, 17.38], [3.03, 5.59, 17.38], [3.03, 2.62, 17.38], [5.65, 9.98, 17.49], [5.65, 14.64, 17.49], [4.49, 4.1, 17.88], [1.17, 12.31, 18.12], [1.87, 4.1, 18.39], [4.61, 12.31, 18.62], [3.45, 6.43, 19.02], [3.45, 1.77, 19.02], [0.0, 2.17, 19.13], [0.0, 6.04, 19.13], [0.0, 10.83, 19.13], [0.0, 13.8, 19.13], [1.63, 14.64, 19.59], [1.63, 9.98, 19.59], [4.85, 9.98, 20.31], [4.85, 14.64, 20.31], [0.29, 12.31, 20.65], [3.03, 12.31, 20.88], [3.03, 4.1, 20.88], [3.03, 0.0, 20.88], [3.03, 8.21, 20.88], [5.78, 4.1, 21.12], [1.21, 6.43, 21.45], [1.21, 1.77, 21.45], [4.44, 1.77, 22.17], [4.44, 6.43, 22.17], [6.07, 14.25, 22.63], [6.07, 10.38, 22.63], [6.07, 5.59, 22.63], [6.07, 2.62, 22.63], [2.62, 9.98, 22.74], [2.62, 14.64, 22.74], [1.46, 4.1, 23.19], [4.26, 12.31, 23.38], [4.9, 4.11, 23.65], [1.56, 12.31, 23.75], [0.4, 6.46, 24.28], [0.37, 1.73, 24.27], [3.04, 2.15, 24.42], [3.06, 6.07, 24.42], [2.99, 10.81, 24.42], [2.99, 13.81, 24.42], [4.59, 14.73, 24.87], [4.58, 9.89, 24.87], [1.57, 10.09, 25.42], [1.57, 14.54, 25.42], [3.31, 12.31, 25.75], [6.01, 12.31, 25.79], [0.04, 4.11, 26.08], [0.02, 16.38, 26.1], [0.01, 8.25, 26.1], [2.92, 4.12, 26.36], [4.52, 6.31, 26.86], [4.38, 1.73, 26.99], [1.43, 1.91, 27.07], [1.61, 6.52, 27.25], [3.11, 5.61, 27.9], [2.98, 2.61, 27.88], [4.39, 4.03, 28.62], [1.79, 4.19, 28.79], [3.46, 6.49, 29.55], [2.8, 1.73, 29.54], [0.01, 2.13, 29.4], [0.07, 6.13, 29.41], [1.06, 5.14, 50.6], [5.02, 1.04, 50.6], [2.51, 2.8, 50.02], [3.57, 6.9, 50.02], [5.98, 7.09, 49.84], [0.11, 2.99, 49.84], [2.94, 4.88, 48.91], [3.14, 0.78, 48.91], [0.78, 0.92, 48.8], [5.3, 5.02, 48.8], [1.56, 6.67, 47.84], [4.52, 2.57, 47.85], [1.33, 3.43, 47.42], [4.75, 7.54, 47.42], [2.49, 0.96, 46.56], [3.59, 5.06, 46.56], [5.98, 5.31, 46.45], [0.1, 1.2, 46.45], [3.09, 2.99, 45.47], [2.99, 7.09, 45.47], [0.6, 7.36, 45.33], [5.47, 3.25, 45.33], [1.68, 4.87, 44.47], [4.4, 0.76, 44.47], [1.37, 1.66, 44.0], [4.71, 5.76, 44.0], [2.44, 7.37, 43.14], [3.64, 3.27, 43.14], [6.03, 3.53, 43.0], [0.05, 15.84, 43.0], [3.09, 1.21, 42.04], [2.99, 5.31, 42.04], [0.6, 5.58, 41.91], [5.47, 1.47, 41.91], [1.68, 3.09, 41.04], [4.4, 7.19, 41.04], [1.37, 16.3, 40.58], [4.71, 3.98, 40.58], [2.44, 5.6, 39.71], [3.64, 1.49, 39.71], [6.03, 1.75, 39.57], [0.05, 5.86, 39.58], [3.09, 15.85, 38.61], [2.99, 3.54, 38.61], [0.6, 3.8, 38.48], [5.47, 16.11, 38.48], [1.68, 1.31, 37.62], [4.4, 5.41, 37.61], [1.37, 6.31, 37.15], [4.71, 2.2, 37.15], [2.48, 3.85, 36.32], [3.6, 16.17, 36.27], [6.03, 16.38, 36.18], [0.06, 4.09, 36.25], [3.09, 5.84, 35.13], [3.0, 1.84, 35.15], [0.63, 2.0, 35.23], [5.45, 6.13, 35.21], [1.69, 16.09, 34.06], [4.5, 3.75, 34.33], [1.26, 4.42, 34.04], [4.7, 0.41, 33.84], [2.34, 2.25, 32.64], [3.76, 5.99, 32.64], [6.05, 6.19, 32.98], [0.03, 2.31, 33.02], [3.16, 4.1, 31.04], [3.0, 0.22, 31.56], [0.45, 0.35, 31.4], [5.79, 4.22, 31.32], [1.62, 5.95, 31.41], [4.51, 2.05, 31.42], [1.06, 13.35, 50.6], [5.02, 9.25, 50.6], [2.51, 11.01, 50.02], [3.57, 15.11, 50.02], [5.98, 15.3, 49.84], [0.11, 11.2, 49.84], [2.94, 13.09, 48.91], [3.14, 8.99, 48.91], [0.78, 9.13, 48.8], [5.3, 13.23, 48.8], [1.56, 14.88, 47.84], [4.52, 10.78, 47.85], [1.33, 11.64, 47.42], [4.75, 15.74, 47.42], [2.49, 9.17, 46.56], [3.59, 13.27, 46.56], [5.98, 13.52, 46.45], [0.1, 9.41, 46.45], [3.09, 11.2, 45.47], [2.99, 15.3, 45.47], [0.6, 15.56, 45.33], [5.47, 11.46, 45.33], [1.68, 13.08, 44.47], [4.4, 8.97, 44.47], [1.37, 9.87, 44.0], [4.71, 13.97, 44.0], [2.44, 15.58, 43.14], [3.64, 11.48, 43.14], [6.03, 11.74, 43.0], [0.05, 7.64, 43.0], [3.09, 9.42, 42.04], [2.99, 13.52, 42.04], [0.6, 13.79, 41.91], [5.47, 9.68, 41.91], [1.68, 11.3, 41.04], [4.4, 15.4, 41.04], [1.37, 8.09, 40.58], [4.71, 12.19, 40.58], [2.44, 13.8, 39.71], [3.64, 9.7, 39.71], [6.03, 9.96, 39.57], [0.05, 14.07, 39.58], [3.09, 7.64, 38.61], [2.99, 11.75, 38.61], [0.6, 12.01, 38.48], [5.47, 7.9, 38.48], [1.68, 9.52, 37.62], [4.4, 13.62, 37.61], [1.37, 14.52, 37.15], [4.71, 10.41, 37.15], [2.48, 12.05, 36.22], [3.58, 7.95, 36.24], [6.0, 8.19, 36.19], [0.06, 12.27, 36.13], [3.14, 14.15, 35.08], [2.93, 9.96, 35.06], [0.52, 10.2, 34.96], [5.56, 14.3, 34.99], [1.64, 7.75, 34.13], [4.36, 11.81, 34.03], [1.52, 12.76, 33.67], [4.6, 8.48, 33.67], [2.24, 10.2, 32.62], [3.82, 14.45, 32.67], [0.13, 14.58, 32.64], [5.94, 10.3, 32.6], [3.13, 12.32, 31.7], [2.96, 7.98, 31.54], [0.35, 8.14, 31.3], [5.6, 12.48, 31.47], [1.96, 14.36, 30.87], [4.11, 10.14, 30.86]], "largest_force_eV_per_A": 0.019}, "notes_on_the_results": {"warnings": ["Ba₄Ta₂O₉'s bare levels, and so the dipole, are those of its partly filled plane, and may be far from a real surface's. So may the line-up, where the crystals hardly bond."]}, "run_times": ["structure search with the learned potential PET-MAD and D3 (264 atoms): 567 s on 16 vCPUs (Intel Xeon).", "r²SCAN+rVV10 potentials and edges of a bulk crystal in our DFT code, 2 runs (12 to 30 atoms): 6 to 9 s each on 16 vCPUs (AMD EPYC, Intel Xeon).", "HSE06 band edges of a bulk crystal in our DFT code (30 atoms): 21 s on 60 vCPUs (AMD EPYC).", "HSE06 band edges of a bulk crystal in our DFT code (12 atoms): 5 s on 16 vCPUs (AMD EPYC).", "r²SCAN+rVV10 relaxation of a slab in our DFT code, 3 runs (120 to 264 atoms): 104 to 1,300 s each on 16 vCPUs (AMD EPYC).", "r²SCAN+rVV10 single point of a slab in our DFT code, 3 runs (120 to 264 atoms): 47 to 405 s each on 16 vCPUs (AMD EPYC)."]}